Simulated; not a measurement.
{"reaction": "MoH(O)2I + H2 → MoH2(O)2 + HI", "what": "Hydrogenolysis in the gas: one H of H2 takes the place of I on Mo, and that leaves with the other.", "about": "One reaction of two uncharged molecules in the gas. The first is a precursor for atomic layer or chemical vapour deposition, a fragment of one or the product of its earlier exchanges, and the other a co-reactant, etchant, by-product or radical that it may meet. Such reactions run where doses overlap, and are only analogues of those on a surface. The reaction was listed by rule, so the same pair may react faster in another way, and its molecules may never have been made. Each is taken as a monomer, though some, such as BH3 and many of Al's, dimerise. Formulas show which atoms are joined, and no multiple bonds.", "method": {"program": "PySCF 2.15.1, in Gaussian basis sets with density fitting. Elements beyond Kr have scalar-relativistic core potentials, and lighter ones no relativity.", "search": "The learned potential OrbMol-v2 searched each molecule's shapes, conformers and spins. It sought the path from random guesses with the bonds half made, and by drawing the free molecules together, and followed each saddle down on both sides. Isomers of one complex are taken to interconvert freely.", "structures": "The lowest few forms of each molecule and the lowest path's saddles were relaxed in ωB97X-D3(BJ), in def2-TZVP with def2-SVP on C and H. So were that path's intermediates, and the reactants' complex and the deepest one where the potential binds them by over 34 kJ/mol, in one whole spin. That functional also gave the harmonic vibrations (by finite differences), the dipoles, the Mayer bond orders and the Hirshfeld charges, whose free atoms are spherical, spin-restricted Hartree–Fock ones.", "energies": "Single points on those structures in def2-TZVPD, with no counterpoise correction. ωB97M-V is the main method, and each molecule has the spin that is lowest in it. Open shells are unrestricted, and so is a singlet saddle, pair's complex or molecule with a partly filled d shell, where ωB97X-D3(BJ) finds that lower. Those states were tested for stability only in that functional, from which the others start. The d⁰ molecules of Cr, Ru and Os were tested too, unless a doubt says otherwise, but are taken as open shells only where all four functionals prefer that by 8 kJ/mol or more, since exact exchange favours it. Other singlet molecules are restricted and untested. r²SCAN has no exact exchange, and usually puts barriers too low. Spin–orbit coupling is left out, but for the levels of free O, OH and halogen atoms, which are from separate first-order PBE0 runs in our DFT code.", "CCSD(T)": "On restricted Hartree–Fock orbitals with a frozen core, in def2-TZVPP, plus MP2's change on going to def2-QZVPP. It isn't extrapolated to a complete basis. Transition metals' outer s and p shells, and the d shells of Ga to Br and In to I, are correlated in these valence bases with no counterpoise correction, which overbinds their saddles and complexes (by up to 26 kJ/mol, or 39%, in a few tests in MP2).", "thermal_terms": "Ideal gases at 1 bar, of rigid rotors with unscaled harmonic vibrations, each in one conformer. The entropy of modes under about 100 cm⁻¹ is damped by Grimme's formula. All the methods share these terms.", "rates": "Transition-state theory from the free reactants over each saddle, with Eckart's tunnelling. That is in series with their meeting, as hard spheres 5 Å across, and with the products' parting, by detailed balance with such a meeting (or for a single product, with its falling apart at kT/h). They're forward rates, in the limit of high pressure, with any complex in a steady state. An error of 10 kJ/mol changes one eightfold at 300 °C. The shared entropies' error can be tenfold too, and isn't in the spread."}, "known_errors": ["Against measurements on small molecules, ωB97M-V missed three of our five marks. Its reaction enthalpies are off by 7 kJ/mol on average (8%) in 27 cases with no transition metal, which passed, and by 20 (24%) in 14 with one, which missed. Its 16 rates of abstraction are off threefold on average, which passed. Its 12 other rates are off twentyfold, and their changes between like cases by 106%, which missed. The worst are its only two of transition metals: Ti(NMe2)4 with NH3 is ten million times too slow, for no known reason, and Fe(CO)4 with H2, which changes spin, 20,000 times too fast. Its 20 activation energies are off by 7 kJ/mol (42%), which missed. In that order CCSD(T), which lacks that Ti case, is off by 6%, 16%, elevenfold, eightfold and 21%. Four more cases have no calculated rate. Nearly all the rates are of silanes and germanes, and none is of Mo, W, Ru, Rh or Ir, nor of an exchange between centres, a silylation, an addition to an oxo or a transfer of O.", "In 47 random cases with a rate, most of them small, a separate search from other random starts gave one over ten times higher in 1 (2%), by 300,000 times, and over ten times lower in 2.", "DFT refines only the potential's lowest saddle for a stage, unless that fails. "], "molecules": {"MoH(O)2I": {"spin": "singlet", "reacting_bonds": ["Mo–I 2.57 Å, order 1.12"], "charges_e": ["Mo +0.79"], "dipole_D": 1.96, "symmetry_number": 1}, "H2": {"spin": "singlet", "reacting_bonds": ["H–H 0.76 Å, order 1.00"], "dipole_D": 0.0, "symmetry_number": 2}, "MoH2(O)2": {"spin": "singlet", "reacting_bonds": ["Mo–H 1.72 Å, order 0.94"], "charges_e": ["Mo +0.86"], "dipole_D": 2.39, "symmetry_number": 2}, "HI": {"spin": "singlet", "reacting_bonds": ["H–I 1.61 Å, order 0.99"], "dipole_D": 0.51, "symmetry_number": 1}}, "reaction_enthalpy_at_298_K_kJ_mol": {"ωB97M-V": 127.9, "PW6B95-D3(BJ)": 142.2, "PBE0-D3(BJ)": 139.1, "r²SCAN-D4": 147.6, "CCSD(T)": 145.5, "range": "19.7 kJ/mol, 14% of their mean size", "signs": "agree"}, "of_which_zero_point_kJ_mol": 3.7, "reaction_entropy_at_298_K_J_mol_K": 16.8, "ωB97M-V_reaction_free_energy_at_1_bar_kJ_mol": {"100 °C": 121.6, "200 °C": 120.3, "300 °C": 119.1, "400 °C": 118.1}, "paths": [{"whole_spin": "singlet", "tries": 64, "path": "The lowest found. A lower one may exist.", "stages": [{"no_barrier": "On the potential the free products can fall together into the reactants' complex with no barrier. ωB97X-D3(BJ) single points at 21 places on that approach, from +1 to -162 kJ/mol over those molecules in their lowest spins, show none over 4 kJ/mol, though one between two of them wouldn't show, and that functional and basis tend to bind more than ωB97M-V does."}], "lowest_complexes_found": [{"what": "the products' complex", "enthalpy_over_the_free_reactants_at_298_K_kJ_mol": {"ωB97M-V": 88.8, "PW6B95-D3(BJ)": 96.5, "PBE0-D3(BJ)": 88.5, "r²SCAN-D4": 101.4, "range": "12.9 kJ/mol, 14% of their mean size", "signs": "agree"}, "entropy_at_298_K_J_mol_K": -113.0, "parting": ["Mo–I 2.81 Å, order 0.59", "H–H 3.99 Å, order 0.00"], "forming": ["Mo–H 1.72 Å, order 0.87", "H–I 1.62 Å, order 0.95"], "charge_on_the_first_reactants_atoms_e": 0.03}]}], "rates": {"no_saddle": "The methods enter only by the reaction's free energy, so their agreement says nothing of the rate's error.", "°C": [100, 200, 300, 400], "log10_rate_constant_cm3_per_molecule_and_s": {"ωB97M-V": [-26.6, -22.8, -20.3, -18.6], "PW6B95-D3(BJ)": [-28.6, -24.4, -21.6, -19.7], "PBE0-D3(BJ)": [-28.2, -24.0, -21.3, -19.5], "r²SCAN-D4": [-29.3, -25.0, -22.1, -20.1], "CCSD(T)": [-29.0, -24.7, -21.9, -20.0], "range": [2.7, 2.2, 1.8, 1.5]}, "ωB97M-V_log10_chance_per_collision": [-17.8, -14.0, -11.6, -9.9], "ωB97M-V_limited_at_300_°C_by": "the products' parting, so this is only a ceiling, and the need to line up can make the real rate far lower"}, "run_times": ["search over shapes, conformers and spins, with the learned potential OrbMol-v2, 4 runs (2 to 5 atoms): 7 to 15 s each on 4 vCPUs (AMD EPYC, Intel Xeon).", "ωB97X-D3(BJ) relaxations and vibrations, and single points in four functionals, in PySCF (5 atoms): 144 s on 8 vCPUs (AMD EPYC).", "ωB97X-D3(BJ) relaxations and vibrations, and single points in four functionals, in PySCF, 3 runs (2 to 5 atoms): 8 to 118 s each on 4 vCPUs (AMD EPYC).", "search for a reaction's path, with the learned potential OrbMol-v2 (7 atoms): 167 s on 16 vCPUs (AMD EPYC).", "ωB97X-D3(BJ) single points along a path, in PySCF (7 atoms): 108 s on 8 vCPUs (Intel Xeon).", "ωB97X-D3(BJ) relaxation of a complex, its vibrations, and single points in four functionals, in PySCF (7 atoms): 248 s on 8 vCPUs (AMD EPYC).", "CCSD(T) in a triple-zeta basis, and MP2 in that and a quadruple-zeta one, in PySCF (5 atoms): 176 s on 8 vCPUs (AMD EPYC).", "CCSD(T) in a triple-zeta basis, and MP2 in that and a quadruple-zeta one, in PySCF, 3 runs (2 to 5 atoms): 4 to 125 s each on 4 vCPUs (AMD EPYC)."]}